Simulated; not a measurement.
{"formula": "Ra4VN4", "space_group": "P-1", "property": "Bader charges", "method": {"name": "r²SCAN+rVV10, with Bader's analysis of the density", "program": "our DFT code", "known_error": "In our tests on over 100 crystals, our DFT code's and VASP's mean charges of an element differed by 0.01 e in the median, and by about 0.3 e at most, in perchlorates, where our DFT code's match a calculation with all the electrons."}, "notes": ["Sites are numbered by element in the order of the structure's list, and are given only where an element's atoms differ by 0.05 e or more.", "A Bader charge is not an oxidation state: in a salt it's usually smaller, and in an alloy it also counts how the atoms share the space.", "Our own script averages the atoms' charges, and gives any maximum of the density on a bond between two like atoms of a non-metal or metalloid to those atoms.", "The values leave out spin–orbit coupling.", "The remaining notes are on the crystal's structure and ground state.", "Nearly all the compounds of Ra from which the hull is built are copies of like elements' compounds, so a missing competing phase is likelier than usual."], "caution": "The crystal's structure or ground state is in some doubt; see the notes after the results.", "structure": {"cell": {"a": 6.84, "b": 7.364, "c": 10.1, "alpha": 113.05, "beta": 90.11, "gamma": 109.54}, "sites": [["Ra", "2i", 0.0693, 0.3142, 0.0638], ["Ra", "2i", 0.1744, 0.7933, 0.4722], ["Ra", "2i", 0.3893, 0.4606, 0.6498], ["Ra", "2i", 0.4132, 0.0693, 0.8489], ["V", "2i", 0.1812, 0.099, 0.282], ["N", "2i", 0.0488, 0.1154, 0.7211], ["N", "2i", 0.1417, 0.3511, 0.3536], ["N", "2i", 0.2479, 0.0494, 0.0969], ["N", "2i", 0.4118, 0.1356, 0.3964]], "relaxed_in": "r²SCAN+rVV10", "starting_structure": "a guess, made by putting other elements into another crystal's structure, with its cell estimated from like compounds, by learned potentials and a fit to DFT's volumes"}, "values": {"mean_charges_e": {"Ra": 1.22, "V": 1.85, "N": -1.68}, "charges_of_unlike_sites_e": {"Ra1": 1.16, "Ra2": 1.39, "Ra3": 1.29, "Ra4": 1.02}, "mean_basin_volumes_Å3": {"Ra": 33.8, "V": 8.1, "N": 18.6}}, "ground_state": {"method": "r²SCAN+rVV10", "program": "our DFT code", "energy_above_hull_meV_per_atom": 36, "magnetic_order": "none"}, "notes_on_the_results": {"notes": ["The remaining notes are on the crystal's structure and ground state.", "In r²SCAN+rVV10, a gap as narrow as this crystal's is often half the real one, or less."]}, "run_times": {"this_property": ["Our DFT code, r²SCAN+rVV10 single point with Bader charges (18 atoms, 90 k-points): 40 s on 16 vCPUs (Intel Xeon)."]}}